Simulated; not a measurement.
{"series": "Ordered monolayers: R = octadecyl; bare rutile GeO₂(110); 2.80 molecules per nm²", "what_changes": "the head", "about": "These values are gathered from the members' own records, and the series may have further members that aren't given here. A pair of members is compared in the methods that have both. The methods disagree on it if two put it in opposite orders, each by more than any stated margin, and it's otherwise too close to tell if one is within that margin. Signs are counted likewise. A percentage is null where the mean size is within the margin. Agreement between methods doesn't show that they're right.", "quantities": [{"quantity": "the energy of the equation, per molecule, in eV", "methods_and_checks": ["Plane-wave PAW DFT in VASP 6.6.1, at 0 K with no vibrations. rev-vdW-DF2 relaxed the structures, and r²SCAN+rVV10, optB88-vdW and BEEF-vdW are single points on those. These calculations missed our marks against measured monolayers, as their changes of work function are off by 69 to 87%, mostly too negative, and their energies are unchecked. A second, harder search of 55 random layers found a packing over 0.1 eV lower for 3 of them, by up to 0.3 eV (16%). It moved their changes of work function, which depend strongly on the packing, by about 0.14 eV (12%) on average, and by up to 1.6 eV."], "members": [{"member": "R–COOH → RCOO* + H*", "rev-vdW-DF2": -3.4, "r²SCAN+rVV10": -3.82, "optB88-vdW": -4.1, "BEEF-vdW": -2.63}, {"member": "R–NH₂ → RNH₂*", "rev-vdW-DF2": -3.22, "r²SCAN+rVV10": -3.47, "optB88-vdW": -3.9, "BEEF-vdW": -2.5}, {"member": "R–OH → RO* + H*", "rev-vdW-DF2": -2.93, "r²SCAN+rVV10": -3.15, "optB88-vdW": -3.57, "BEEF-vdW": -2.32}, {"member": "R–PO(OH)₂ → RPO₃H* + H*", "rev-vdW-DF2": -4.36, "r²SCAN+rVV10": -4.85, "optB88-vdW": -5.07, "BEEF-vdW": -3.38}, {"member": "R–SH → RS* + H*", "rev-vdW-DF2": -2.91, "r²SCAN+rVV10": -3.13, "optB88-vdW": -3.58, "BEEF-vdW": -2.16}, {"member": "R–SO₃H → RSO₃* + H*", "rev-vdW-DF2": -3.66, "r²SCAN+rVV10": -4.1, "optB88-vdW": -4.38, "BEEF-vdW": -3.0}], "agreement": {"margin": 0.1, "all methods": {"on_each_member's_sign": {"agree": 6, "disagree": 0}, "on_each_pair's_order": {"agree": 14, "disagree": 0, "too_close_to_tell": 1}}, "r²SCAN+rVV10 against rev-vdW-DF2": {"on_each_member's_sign": {"agree": 6, "disagree": 0}, "on_each_pair's_order": {"agree": 14, "disagree": 0, "too_close_to_tell": 1}, "mean_difference": -0.34, "mean_absolute_difference_as_percent_of_the_mean_size": 10.0, "mean_absolute_difference_in_changes_between_members_as_percent_of_their_mean_size": 22.7}, "optB88-vdW against rev-vdW-DF2": {"on_each_member's_sign": {"agree": 6, "disagree": 0}, "on_each_pair's_order": {"agree": 14, "disagree": 0, "too_close_to_tell": 1}, "mean_difference": -0.687, "mean_absolute_difference_as_percent_of_the_mean_size": 20.1, "mean_absolute_difference_in_changes_between_members_as_percent_of_their_mean_size": 5.6}, "BEEF-vdW against rev-vdW-DF2": {"on_each_member's_sign": {"agree": 6, "disagree": 0}, "on_each_pair's_order": {"agree": 14, "disagree": 0, "too_close_to_tell": 1}, "mean_difference": 0.748, "mean_absolute_difference_as_percent_of_the_mean_size": 21.9, "mean_absolute_difference_in_changes_between_members_as_percent_of_their_mean_size": 23.0}}}, {"quantity": "the change of work function, in eV", "methods_and_checks": ["Plane-wave PAW DFT in VASP 6.6.1, at 0 K with no vibrations. rev-vdW-DF2 relaxed the structures, and r²SCAN+rVV10, optB88-vdW and BEEF-vdW are single points on those. These calculations missed our marks against measured monolayers, as their changes of work function are off by 69 to 87%, mostly too negative, and their energies are unchecked. A second, harder search of 55 random layers found a packing over 0.1 eV lower for 3 of them, by up to 0.3 eV (16%). It moved their changes of work function, which depend strongly on the packing, by about 0.14 eV (12%) on average, and by up to 1.6 eV."], "members": [{"member": "R–COOH → RCOO* + H*", "rev-vdW-DF2": -2.52, "r²SCAN+rVV10": -2.6, "optB88-vdW": -2.52, "BEEF-vdW": -2.47}, {"member": "R–NH₂ → RNH₂*", "rev-vdW-DF2": -2.76, "r²SCAN+rVV10": -2.82, "optB88-vdW": -2.76, "BEEF-vdW": -2.75}, {"member": "R–OH → RO* + H*", "rev-vdW-DF2": -1.46, "r²SCAN+rVV10": -1.5, "optB88-vdW": -1.46, "BEEF-vdW": -1.42}, {"member": "R–PO(OH)₂ → RPO₃H* + H*", "rev-vdW-DF2": -2.37, "r²SCAN+rVV10": -2.43, "optB88-vdW": -2.37, "BEEF-vdW": -2.33}, {"member": "R–SH → RS* + H*", "rev-vdW-DF2": -1.75, "r²SCAN+rVV10": -1.76, "optB88-vdW": -1.75, "BEEF-vdW": -1.71}, {"member": "R–SO₃H → RSO₃* + H*", "rev-vdW-DF2": -1.91, "r²SCAN+rVV10": -1.96, "optB88-vdW": -1.91, "BEEF-vdW": -1.85}], "agreement": {"margin": 0.3, "all methods": {"on_each_member's_sign": {"agree": 6, "disagree": 0}, "on_each_pair's_order": {"agree": 11, "disagree": 0, "too_close_to_tell": 4}}, "r²SCAN+rVV10 against rev-vdW-DF2": {"on_each_member's_sign": {"agree": 6, "disagree": 0}, "on_each_pair's_order": {"agree": 11, "disagree": 0, "too_close_to_tell": 4}, "mean_difference": -0.05, "mean_absolute_difference_as_percent_of_the_mean_size": 2.3, "mean_absolute_difference_in_changes_between_members_as_percent_of_their_mean_size": 4.5}, "optB88-vdW against rev-vdW-DF2": {"on_each_member's_sign": {"agree": 6, "disagree": 0}, "on_each_pair's_order": {"agree": 11, "disagree": 0, "too_close_to_tell": 4}, "mean_difference": 0.0, "mean_absolute_difference_as_percent_of_the_mean_size": 0.0, "mean_absolute_difference_in_changes_between_members_as_percent_of_their_mean_size": 0.0}, "BEEF-vdW against rev-vdW-DF2": {"on_each_member's_sign": {"agree": 6, "disagree": 0}, "on_each_pair's_order": {"agree": 11, "disagree": 0, "too_close_to_tell": 4}, "mean_difference": 0.04, "mean_absolute_difference_as_percent_of_the_mean_size": 1.9, "mean_absolute_difference_in_changes_between_members_as_percent_of_their_mean_size": 3.0}}}]}